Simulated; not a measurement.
{"film": "amorphous In–Ga–Zn oxide (In:Ga:Zn = 1:4:1)", "defect": "an oxygen vacancy", "series": "Oxygen vacancies in amorphous In–Ga–Zn oxide (In:Ga:Zn = 1:4:1), from site to site", "method": "Plane-wave PAW DFT in our DFT code, at the one k-point (¼, ¼, ¼) and at the film's own fixed lattice. r²SCAN found the structures, with the middle of a smooth cutoff at 330 eV in the searches and then at 540 eV. HSE06, DD-PBE0 and HISS are single points at those structures, at 510 eV. DD-PBE0 has 1/ε∞ = 0.294 of exact exchange, by the film's calculated ε∞, and HISS is a double range-separated hybrid. An even number of electrons was relaxed without spin, and then tested for a lower magnetic state in r²SCAN, but in the hybrids only at saddles with a narrow gap. \"HSE06, relaxed\" is no single point, but has each structure converged again in HSE06. At each charge DFT relaxed starting structures about the site, and for a full shell that stayed there a learned potential proposed more. The lowest form at the site was taken, which needn't be the lowest in the cell. Where hops were searched, it then settled, step by step, into any lower minimum that it reaches with its electrons kept, either over less than 0.2 eV or, if that minimum is no hop away, by a way no higher than its lowest hop. Values are for the settled form unless they say otherwise. A vacancy lies at that O site of the perfect film which is left over when all O are matched to those by the least movement, so it can move while trapped electrons stay on some of the same metals. An ionised one often settles at another site, and its main level then includes that move. Annealing, which wasn't done, would let an ionised one find lower sites and the glass close up further about it, and so raise its levels. A hop moves an O or H by over 1.5 Å to another site, or changes what an H is bonded to. It keeps any trapped electrons at every minimum and saddle on its way, and in r²SCAN has a barrier back of at least 0.15 eV. Its barrier is r²SCAN's highest saddle over the start, with no zero-point energy or correction for images. Where it has several, those within 0.1 eV of that one were tested too, and some lower ones, as where its prefactor is large. Its rate adds the waiting time over any of them that lengthens the wait by a quarter or more in some method. An untested one may still be the slowest. A rate is along that one way, and counts no time in any minimum but the start. A hop's end may fall further. A single hop may be undone, so these aren't the activation energies of diffusion. Climbing-image nudged elastic bands (NEBs) ran towards the likeliest neighbouring minima. A saddle was sought at each hump, and any that converged was relaxed down both sides, until saddles, or NEBs with no hump, joined the two ends, or a few rounds had run. The lowest hops found are given, with each sort of end in turn. Rates are from harmonic transition-state theory with quantum modes and no thermal expansion, times Skodje and Truhlar's tunnelling factor for a parabolic barrier. A prefactor is one saddle's rate divided by exp(−barrier/kT), so it includes the zero-point energy, which the barrier leaves out. Every method's rate has r²SCAN's prefactor, in which any other mode within 15 cm⁻¹ of zero counts as 15. The modes are the whole cell's, at the lower cutoff. Structures and charges are r²SCAN's. In, Ga and Zn count as bonded to O within 2.65, 2.35 and 2.5 Å, and to H within 2.45, 2.2 and 2.25. A bond to O is broken or made if it passes that by 0.15 Å on both sides. Coordinates are in Å from the O, the vacant site, the H or the middle of two H.", "film's_making": "The film is modelled by 8 cubic, periodic and stoichiometric cells of 174 atoms, with no surface and no hydrogen of their own. A learned potential cooled each from a melt, at 10 K/ps from 1,900 to 700 K, at no pressure. r²SCAN relaxed the cells to zero pressure, though a cube keeps a shear stress of about 1 GPa, and aged them: it put a vacancy (neutral, and +2) or a proton at each O, or a hydride beside each metal atom, relaxed, undid that and relaxed again, and kept any form that was over 0.04 eV lower with no O–O or metal–metal bond. A wider search can still find lower ones. A sputtered or ALD film isn't made so, and its structure may differ.", "known_errors": "At 34 sites r²SCAN's search was repeated with twice the effort and another seed. Of their 50 lowest barriers, 37 stayed within 0.05 eV. The rest moved by a median of 24%, and three several-fold, mostly as the defect began in another form. At the full cutoff and with opposite finite differences, 12 hops' r²SCAN prefactors moved by 0.08 of a decade (root mean square; 20%), but the harmonic approximation itself wasn't tested. Converged again in cells eight times as large, in r²SCAN at the lower cutoff, 61 barriers moved by 0.10 eV (root mean square; 12% of their mean), and most where the defect rearranges the film widely. Nine more had saddles whose filled level lay over r²SCAN's conduction edge or within 0.3 eV of it, and at least four of those ionised. Even with their electrons kept at the defect, the nine fell by 25% on average (17% in HSE06 at those structures), and two by over 75%. At the same structures, 31 r²SCAN barriers differed in VASP by 0.05 eV (root mean square; 6%). Against the RPA at the same structures, 36 barriers of defects with H were on average 12% lower in r²SCAN, and 7 to 8% in HSE06 and DD-PBE0, while HISS's scattered by 12%. For 24 of bare vacancies, the root mean square difference was 5% in HSE06 and DD-PBE0, 10% in r²SCAN and 14% in HISS. ", "lab_check": "We found no measured barrier or rate that is known to be this defect's, so these values are unchecked. Models of films' anneals and transistors' drift that were built on like calculations have missed their tests against measurements.", "cell": {"atoms": "In12 Ga48 Zn12 O102", "side_Å": 12.91, "film's_density_g/cm³": 5.53}, "site": "cell 1, site 95 (Ga3), an O that was chosen at random, apart from its cell's others", "charges": [{"charge": "+2", "start": {"vacant_O_site_in_the_perfect_film": {"its_metals_(and_how_many_O_each_has)": "Ga at 1.81 Å (4 O), Ga at 1.93 Å (6 O), Ga at 1.94 Å (5 O)", "Bader_charge_e": -1.32, "electron's_potential_energy_over_the_mean_at_O_eV": 0.1}}, "search": "13 relaxations at neighbouring places, 38 NEBs and 36 saddles", "hops": [{"hop": "the vacancy moves", "saddles_on_the_way": 1, "film's_change": {"furthest_move": "O by 1.55 Å", "move_over_0.5_Å": "2 O and 1 Ga", "bonds_broken": "1 Ga–O", "bonds_made": "3 Ga–O"}, "saddle": {"its_unstable_mode_moves_most": "O", "moving_O's_metals": "Ga at 1.82 Å (4 O), Ga at 1.88 Å (5 O)", "atoms_within_3.5_Å_of_the_moving_O_xyz": "O 0.00 0.00 0.00; Ga -1.66 0.76 -0.07; Ga 0.75 -1.52 0.81; O 1.75 -1.56 -0.77; Ga 0.49 -1.19 -2.18; O -1.62 0.82 1.82; Ga 0.05 1.40 2.22; O -1.50 2.59 -0.37; O -0.29 -1.98 2.39; O 2.16 -1.28 2.04; O -3.24 0.05 -0.53; O -0.72 -0.24 -3.30; O -0.64 -2.66 -2.08", "imaginary_wavenumber_cm⁻¹": 203}, "end": {"metals_about_the_emptied_site": "Ga3"}, "end_over_the_start_eV": {"r²SCAN": -0.07, "HSE06": 0.01, "DD-PBE0": 0.04, "HISS": 0.13, "HSE06, relaxed": 0.01}, "barrier_eV": {"r²SCAN": 0.63, "HSE06": 0.73, "DD-PBE0": 0.77, "HISS": 0.88, "HSE06, relaxed": 0.72}, "barrier's_range_across_methods": {"eV": 0.25, "percent_of_their_mean": 34}, "repeats": [{"method": "r²SCAN in VASP 6.6.1, with its usual PAW potentials (In_d, Ga_d, Zn, O and H), at 600 eV and at the same k-point and structures. Where a filled level lies within 0.5 eV of the conduction edge, the lower of a singlet and a triplet is taken. A charged cell's PBEsol start warns of BRMIX, as it begins from neutral atoms.", "barrier_eV": 0.59}], "zero-point_change_eV": -0.05, "rates": {"100 °C": {"prefactor_THz": 81.0, "log10_of_the_rate_per_second": {"r²SCAN": 5.4, "HSE06": 4.1, "DD-PBE0": 3.5, "HISS": 2.0, "HSE06, relaxed": 4.2}, "range_in_decades": 3.4}, "250 °C": {"prefactor_THz": 68.0, "log10_of_the_rate_per_second": {"r²SCAN": 7.8, "HSE06": 6.8, "DD-PBE0": 6.4, "HISS": 5.3, "HSE06, relaxed": 6.9}, "range_in_decades": 2.4}, "400 °C": {"prefactor_THz": 63.0, "log10_of_the_rate_per_second": {"r²SCAN": 9.1, "HSE06": 8.4, "DD-PBE0": 8.1, "HISS": 7.2, "HSE06, relaxed": 8.4}, "range_in_decades": 1.9}}}, {"hop": "the vacancy moves", "saddles_on_the_way": 1, "at_the_highest": "a rearrangement on the way", "film's_change": {"furthest_move": "Ga by 2.38 Å", "move_over_0.5_Å": "3 Ga, 6 O and 1 Zn", "bonds_broken": "4 Ga–O and 3 Zn–O", "bonds_made": "4 Ga–O and 1 Zn–O"}, "saddle": {"its_unstable_mode_moves_most": "Ga", "moving_O's_metals": "Ga at 1.77 Å (3 O), Zn at 1.94 Å (4 O), In at 2.10 Å (6 O)", "atoms_within_3.5_Å_of_the_moving_O_xyz": "O 0.00 0.00 0.00; Ga 1.08 -1.39 -0.18; Zn -1.82 -0.05 -0.68; In 1.49 1.44 0.39; O 2.57 -0.50 0.28; O -2.33 -0.83 1.12; O -0.20 2.84 0.44; O 0.70 -2.80 -1.16; O -2.35 1.76 -1.15; Zn -1.75 0.63 2.65; O -2.28 -1.03 -2.26; O 1.72 1.04 2.74; O 0.16 -0.74 -3.33; O -0.42 -2.87 1.92; Ga -2.04 2.80 0.33", "imaginary_wavenumber_cm⁻¹": 31}, "end": {"metals_about_the_emptied_site": "Ga2Zn"}, "end_over_the_start_eV": {"r²SCAN": -0.65, "HSE06": -0.6, "DD-PBE0": -0.55, "HISS": -0.54, "HSE06, relaxed": -0.6}, "barrier_eV": {"r²SCAN": 0.79, "HSE06": 0.78, "DD-PBE0": 0.8, "HISS": 0.78}, "barrier's_range_across_methods": {"eV": 0.02, "percent_of_their_mean": 2}, "zero-point_change_eV": -0.01, "rates": {"100 °C": {"prefactor_THz": 20.0, "log10_of_the_rate_per_second": {"r²SCAN": 2.7, "HSE06": 2.7, "DD-PBE0": 2.5, "HISS": 2.8}, "range_in_decades": 0.2}, "250 °C": {"prefactor_THz": 22.0, "log10_of_the_rate_per_second": {"r²SCAN": 5.8, "HSE06": 5.8, "DD-PBE0": 5.7, "HISS": 5.8}, "range_in_decades": 0.2}, "400 °C": {"prefactor_THz": 23.0, "log10_of_the_rate_per_second": {"r²SCAN": 7.5, "HSE06": 7.5, "DD-PBE0": 7.4, "HISS": 7.5}, "range_in_decades": 0.1}}, "notes": ["At the saddle, relaxing in HSE06 led to another structure, with a move of 0.7 Å, so that has no value."]}, {"hop": "the vacancy moves", "saddles_on_the_way": 2, "film's_change": {"furthest_move": "O by 3.37 Å", "move_over_0.5_Å": "8 O, 2 Ga and 2 Zn", "bonds_broken": "2 In–O, 7 Ga–O and 4 Zn–O", "bonds_made": "1 In–O, 5 Ga–O and 3 Zn–O"}, "saddle": {"its_unstable_mode_moves_most": "O", "moving_O's_metals": "Ga at 1.73 Å (3 O), Zn at 1.96 Å (4 O)", "atoms_within_3.5_Å_of_the_moving_O_xyz": "O 0.00 0.00 0.00; Ga -0.91 -1.20 0.86; Zn 0.14 1.54 -1.21; Ga 2.46 0.04 0.11; O 1.75 1.75 0.02; O 2.08 -0.94 1.70; O -0.53 -0.95 2.64; In -2.20 1.73 0.96; O 2.42 -1.11 -1.32; O -2.63 1.01 -0.99; O -0.43 0.71 -2.88; O -2.39 -2.05 0.48; Ga 1.12 -0.17 3.09; O 0.44 -2.13 -2.67; O -0.69 3.21 1.10", "imaginary_wavenumber_cm⁻¹": 139}, "end": {"metals_about_the_emptied_site": "Ga3"}, "end_over_the_start_eV": {"r²SCAN": -2.76, "HSE06": -2.88, "DD-PBE0": -2.91, "HISS": -3.1, "HSE06, relaxed": -2.9}, "barrier_eV": {"r²SCAN": 0.83, "HSE06": 0.89, "DD-PBE0": 0.94, "HISS": 0.98, "HSE06, relaxed": 0.88}, "barrier's_range_across_methods": {"eV": 0.15, "percent_of_their_mean": 17}, "zero-point_change_eV": -0.07, "other_saddles_that_slow_it": [{"over_r²SCAN's_highest_eV": {"r²SCAN": -0.04, "HSE06": -0.11, "DD-PBE0": -0.15, "HISS": -0.2}, "imaginary_wavenumber_cm⁻¹": 31, "zero-point_change_eV": -0.01, "prefactor_THz": {"100 °C": 20.0, "250 °C": 22.0, "400 °C": 23.0}}], "rates": {"100 °C": {"prefactor_THz": 1800.0, "log10_of_the_rate_per_second": {"r²SCAN": 2.7, "HSE06": 2.6, "DD-PBE0": 2.2, "HISS": 2.0, "HSE06, relaxed": 2.8}, "range_in_decades": 0.8}, "250 °C": {"prefactor_THz": 1600.0, "log10_of_the_rate_per_second": {"r²SCAN": 5.8, "HSE06": 5.7, "DD-PBE0": 5.5, "HISS": 5.5, "HSE06, relaxed": 5.9}, "range_in_decades": 0.4}, "400 °C": {"prefactor_THz": 1500.0, "log10_of_the_rate_per_second": {"r²SCAN": 7.5, "HSE06": 7.5, "DD-PBE0": 7.3, "HISS": 7.4, "HSE06, relaxed": 7.6}, "range_in_decades": 0.2}}, "notes": ["Its prefactor is unusually large, as the modes are much softer at the saddle. The harmonic rate may be too high.", "Its rates count the other saddle given too, while the barrier and the prefactor beside them are those of r²SCAN's highest alone. A height over it is from single points at both saddles, as the search left them, with spin tested only at a narrow gap. Relaxed HSE06 takes HSE06's."]}]}, {"charge": "0", "start": {"vacant_O_site_in_the_perfect_film": {"its_metals_(and_how_many_O_each_has)": "Ga at 1.81 Å (4 O), Ga at 1.93 Å (6 O), Ga at 1.94 Å (5 O)", "Bader_charge_e": -1.32, "electron's_potential_energy_over_the_mean_at_O_eV": 0.1}, "trapped_electrons": {"of_the_highest_filled_level": "Ga with 3 O has 20% (and gains 0.68 e), Ga with 4 O has 17% (and gains 0.56 e)", "closest_of_those_metals": "Ga–Ga at 2.51 Å, against 3.41 in the perfect film"}}, "search": "14 relaxations at neighbouring places, 13 NEBs and 15 saddles", "ionising": "It can give electrons to the conduction band. In r²SCAN the lowest such way found has its top 0.93 eV over the start. That is only an upper bound, and has no rate, since the band lies well over its true edge at this k-point. That way is lower than any hop that was found at this charge, so in r²SCAN it would probably ionise first.", "hops": [{"hop": "the vacancy moves", "saddles_on_the_way": 2, "film's_change": {"furthest_move": "O by 2.88 Å", "move_over_0.5_Å": "4 O, 1 Zn and 1 Ga", "bonds_broken": "1 In–O, 3 Ga–O and 1 Zn–O", "bonds_made": "1 In–O, 3 Ga–O and 1 Zn–O"}, "saddle": {"its_unstable_mode_moves_most": "O", "moving_O's_metals": "Ga at 1.83 Å (4 O), Ga at 2.19 Å (4 O), In at 2.22 Å (5 O)", "atoms_within_3.5_Å_of_the_moving_O_xyz": "O 0.00 0.00 0.00; Ga 1.75 0.46 -0.28; Ga -0.66 1.62 -1.32; In -1.43 -1.13 1.28; O -0.63 2.51 0.44; O -1.69 -1.91 -0.66; Ga -0.23 -2.11 -1.70; O 2.71 -0.15 1.18; O 1.28 -2.67 -0.69; O -2.39 1.05 -1.63; O 2.62 -0.08 -1.77; O 2.10 2.39 -0.42; Ga 1.02 3.12 0.90; O -0.29 -2.95 1.75; O 0.33 -1.21 -3.21; O 1.28 2.07 2.45; Ga 2.06 0.44 2.79", "imaginary_wavenumber_cm⁻¹": 116}, "end": {"trapped_electrons": "weren't traced to particular atoms", "metals_about_the_emptied_site": "InGa2"}, "end_over_the_start_eV": {"r²SCAN": -0.5, "HSE06": -0.27, "DD-PBE0": -0.05, "HISS": 0.18}, "barrier_eV": {"r²SCAN": 0.99, "HSE06": 1.21, "DD-PBE0": 1.35, "HISS": 1.63, "HSE06, relaxed": 1.26}, "barrier's_range_across_methods": {"eV": 0.64, "percent_of_their_mean": 50}, "repeats": [{"method": "r²SCAN in VASP 6.6.1, with its usual PAW potentials (In_d, Ga_d, Zn, O and H), at 600 eV and at the same k-point and structures. Where a filled level lies within 0.5 eV of the conduction edge, the lower of a singlet and a triplet is taken. A charged cell's PBEsol start warns of BRMIX, as it begins from neutral atoms.", "barrier_eV": 1.0}], "zero-point_change_eV": -0.07, "rates": {"100 °C": {"prefactor_THz": 120.0, "log10_of_the_rate_per_second": {"DD-PBE0": -4.2, "HISS": -7.9}, "range_in_decades": 3.7}, "250 °C": {"prefactor_THz": 89.0, "log10_of_the_rate_per_second": {"DD-PBE0": 0.9, "HISS": -1.7}, "range_in_decades": 2.7}, "400 °C": {"prefactor_THz": 78.0, "log10_of_the_rate_per_second": {"DD-PBE0": 3.8, "HISS": 1.7}, "range_in_decades": 2.1}}, "notes": ["At the saddle, in r²SCAN, HSE06 and relaxed HSE06, the highest filled level lies over the conduction edge or within 0.3 eV of it, so in a larger cell the band may take its electrons.", "At the end, in r²SCAN, HSE06 and HISS, the highest filled level lies over the conduction edge or within 0.3 eV of it, so in a larger cell the band may take its electrons.", "At the end, the program warns of gap_may_close in HSE06.", "At the end, relaxing in HSE06 led to another structure, with a move of 1.0 Å, so that has no value."]}]}], "note_on_the_runs": "A run of rough relaxations has up to four, with the time of all and the steps of the longest.", "run_times": ["rough r²SCAN relaxations of a search, in our DFT code, 8 runs (173 atoms): 622 to 2,835 s each on 4 vCPUs (Intel Xeon).", "rough r²SCAN bands, with their saddles and descents, in our DFT code, 51 runs (173 atoms): 186 to 5,030 s each on 4 vCPUs (AMD EPYC, Intel Xeon).", "r²SCAN saddle search and single point, in our DFT code, 5 runs (173 atoms): 235 to 1,368 s each on 8 vCPUs (AMD EPYC, Intel Xeon).", "single points in HSE06, DD-PBE0, HISS, with the search for lower states, in our DFT code, 8 runs (173 atoms): 41 to 120 s each on one H100.", "HSE06 saddle search and single point, in our DFT code, 4 runs (173 atoms): 35 to 92 s each on one H100.", "r²SCAN relaxation and single point, in our DFT code, 4 runs (173 atoms): 173 to 388 s each on 8 vCPUs (AMD EPYC).", "HSE06 relaxation and single point, in our DFT code, 4 runs (173 atoms): 22 to 31 s each on one H100.", "the whole cell's rough r²SCAN force constants, by finite differences, in our DFT code, 6 runs (173 atoms): 182 to 298 s each on one H100.", "single points in r²SCAN, HSE06, DD-PBE0, HISS, with the search for lower states, in our DFT code, 2 runs (173 atoms): 40 to 56 s each on one H100."]}